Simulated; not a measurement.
{"formula": "Fr3IrF6", "space_group": "C2/m", "property": "effective masses", "method": {"name": "r²SCAN without spin–orbit coupling or phonons, as the bare bands' conductivity masses, averaged over each edge's carriers at 300 K", "program": "The DFT code and BoltzTraP2 26.3.1"}, "notes": ["A carrier's mass is the harmonic mean over directions.", "The distance to the next band is the least at one k-point, among the states within 0.1 eV of the edge.", "A density-of-states mass gives the effective density of states at 300 K, and can lie under the conductivity mass where a band isn't parabolic.", "Spin–orbit coupling on its heavy atoms can change the masses markedly.", "Values are capped at 50 mₑ. A heavier mass is only rough, and the interpolation's noise can make it far too light.", "Coordinates of k are in the reciprocal axes of the conventional cell.", "The remaining notes are on the crystal's structure and ground state.", "Nearly all the compounds of Fr from which the hull is built are copies of like elements' compounds, so a missing competing phase is likelier than usual.", "In our tests on compounds of Rh, Ir, Pd, Pt or Au with oxygen or a halogen, the gap in r²SCAN was typically 30 to 50% narrower than HSE06's, which may itself be too wide.", "With spin–orbit coupling a gap in r²SCAN is usually too narrow, so it needn't be nearer the real one than the gap without."], "caution": "Some of these results are doubtful; see the notes after them.", "values": {"electron_mass_mₑ": 0.4, "electron_masses_by_direction_mₑ": {"at 2° from c": 0.41, "across that direction": 0.4}, "electron_density_of_states_mass_mₑ": 0.39, "effective_density_of_conduction_states_at_300_K_per_cm3": 6.1e+18, "conduction_bottom_at": "Γ", "distance_to_the_next_conduction_band_eV": 0.16, "hole_mass_mₑ": "over 50", "hole_masses_by_direction_mₑ": {"along b": "over 50", "at 11° from a": "over 50", "at 11° from the normal to the ab plane": "over 50"}, "hole_density_of_states_mass_mₑ": 33, "effective_density_of_valence_states_at_300_K_per_cm3": 4.7e+21, "valence_top_at": "zone-boundary point k = (1, 0, −0.5)", "distance_to_the_next_valence_band_eV": 0.0}, "structure": {"cell": {"a": 11.642, "b": 6.651, "c": 7.079, "beta": 123.76}, "sites": [["Fr", "2a", 0, 0, 0], ["Fr", "4i", 0.2395, 0, 0.7335], ["Ir", "2d", 0, 0.5, 0.5], ["F", "4i", 0.2998, 0, 0.2348], ["F", "8j", 0.0387, 0.2863, 0.3394]], "relaxed_in": "r²SCAN", "starting_structure": "a guess, made by putting other elements into another crystal's structure, with its cell estimated from like compounds, by learned potentials and a fit to DFT's volumes"}, "ground_state": {"method": "r²SCAN", "program": "dft", "energy_above_hull_meV_per_atom": 11, "magnetic_order": "none"}, "notes_on_the_results": {"notes": ["Holes, whose edge lies at the zone-boundary point k = (1, 0, −0.5): 68 mₑ along b, 76 at 11° from a and 130 at 11° from the normal to the ab plane, with a harmonic mean of 84. Their density-of-states mass, with all bands and valleys, is 32.6 mₑ. At the edge's own wavevector, the next band lies 0.04 eV lower. Among the states within 0.1 eV of the edge, that vertical distance falls to zero.", "The remaining notes are on the crystal's structure and ground state.", "Started from a learned potential's guess instead, DFT relaxes the crystal into another form, with space group R-3m and 23.65 Å³ per atom, which is 3 meV per atom lower."], "on_the_method": {"known_error": "We have no test on bands as narrow as its holes', whose masses depend strongly on the functional, and whose real carriers often hop as small polarons."}}, "run_times": {"this_property": ["r²SCAN single point with band energies, 2 runs (10 atoms, 48 k-points): 18 s (bands at 42 k-points) and 27 s (bands at 72 k-points) on 4 vCPUs (Intel Xeon).", "r²SCAN single point with band energies, 4 runs (10 atoms, 48 k-points): from 14 s (bands at 148 k-points) to 31 s (bands at 320 k-points) on 16 vCPUs, summing to 77 s.", "BoltzTraP2, band interpolation and Boltzmann transport (10 atoms, 6 bands, 527 irreducible k-points): 21 s on 4 vCPUs (AMD EPYC).", "Together these used 25 vCPU-minutes."]}}